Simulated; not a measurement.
{"formula": "BaB5O7F3", "space_group": "Cmc2_1", "property": "Raman spectrum", "method": {"name": "harmonic modes at Γ, from force constants, Born charges and Raman tensors by perturbation theory in r²SCAN, with Placzek's formula for a powder's areas at 532 nm and 300 K, off resonance", "program": "The DFT code, with our own scripts for the modes, their symmetries and their areas", "known_error": "In our tests on 40 insulators, half of 110 measured Raman lines were met within 1.4%, and nine in ten within 7%; the line of largest area was the one that is measured strongest in 8 of 10 crystals (whose spectra we took from memory), and no efficiency was set against a measured one."}, "notes": ["Strongest means of largest area. Widths aren't calculated, and a narrow line may stand taller.", "Only a few kinds of bond are examined in naming a mode's motion, so it may also stretch others.", "Stability away from Γ wasn't calculated.", "The remaining notes are on the crystal's structure and ground state.", "The gap in r²SCAN is typically 20 to 30% too narrow, by our tests."], "caution": "Some of these results are doubtful; see the notes after them.", "values": {"lines_allowed_by_symmetry": 93, "strongest_line_cm-1": 143, "strongest_line_percent_of_area": 10, "strongest_line_efficiency_1e-9_per_cm_per_sr": 5.8, "total_efficiency_1e-9_per_cm_per_sr": 58, "lines": [{"frequency_cm-1": 35, "symmetry": "A2", "area_percent_of_strongest": null, "kinetic_energy_and_motion": "F 51%, O 39%"}, {"frequency_cm-1": 66, "symmetry": "A1", "area_percent_of_strongest": 57, "kinetic_energy_and_motion": "Ba 71%, F 16%"}, {"frequency_cm-1": 77, "symmetry": "B1", "area_percent_of_strongest": 41, "kinetic_energy_and_motion": "F 47%, O 36%"}, {"frequency_cm-1": 83, "symmetry": "A1", "area_percent_of_strongest": 36, "kinetic_energy_and_motion": "F 43%, O 40%"}, {"frequency_cm-1": 86, "symmetry": "B2", "area_percent_of_strongest": "<1", "kinetic_energy_and_motion": "Ba 50%, F 23%, O 22%"}, {"frequency_cm-1": 88, "symmetry": "A2", "area_percent_of_strongest": "<1", "kinetic_energy_and_motion": "F 37%, Ba 30%, O 28%"}, {"frequency_cm-1": 109, "symmetry": "B1", "area_percent_of_strongest": 7, "kinetic_energy_and_motion": "O 54%, F 37%"}, {"frequency_cm-1": 117, "symmetry": "B2", "area_percent_of_strongest": 3, "kinetic_energy_and_motion": "Ba 60%, O 22%"}, {"frequency_cm-1": 128, "symmetry": "B2", "area_percent_of_strongest": 25, "kinetic_energy_and_motion": "F 50%, O 38%"}, {"frequency_cm-1": 128, "symmetry": "A2", "area_percent_of_strongest": 11, "kinetic_energy_and_motion": "Ba 41%, F 36%, O 19%"}, {"frequency_cm-1": 142, "symmetry": "B1", "area_percent_of_strongest": 27, "kinetic_energy_and_motion": "F 56%, O 38%"}, {"frequency_cm-1": 143, "symmetry": "A1", "area_percent_of_strongest": 100, "kinetic_energy_and_motion": "O 39%, F 34%, Ba 22%"}, {"frequency_cm-1": 155, "symmetry": "A1", "area_percent_of_strongest": 16, "kinetic_energy_and_motion": "Ba 44%, O 41%"}, {"frequency_cm-1": 160, "symmetry": "B2", "area_percent_of_strongest": 6, "kinetic_energy_and_motion": "F 38%, Ba 35%, O 23%"}, {"frequency_cm-1": 161, "symmetry": "A1", "area_percent_of_strongest": 14, "kinetic_energy_and_motion": "O 39%, F 31%, Ba 18%"}, {"frequency_cm-1": 169, "symmetry": "B1", "area_percent_of_strongest": 3, "kinetic_energy_and_motion": "Ba 48%, O 29%"}, {"frequency_cm-1": 176, "symmetry": "A2", "area_percent_of_strongest": "<1", "kinetic_energy_and_motion": "O 54%, Ba 23%"}, {"frequency_cm-1": 198, "symmetry": "A2", "area_percent_of_strongest": 23, "kinetic_energy_and_motion": "F 63%, O 28%"}, {"frequency_cm-1": 204, "symmetry": "B2", "area_percent_of_strongest": 1, "kinetic_energy_and_motion": "F 50%, O 40%"}, {"frequency_cm-1": 226, "symmetry": "A1", "area_percent_of_strongest": 40, "kinetic_energy_and_motion": "O 49%, F 46%"}, {"frequency_cm-1": 241, "symmetry": "A2", "area_percent_of_strongest": "<1", "kinetic_energy_and_motion": "O 67%, B 20%"}, {"frequency_cm-1": 276, "symmetry": "B1", "area_percent_of_strongest": "<1", "kinetic_energy_and_motion": "F 61%, O 26%"}, {"frequency_cm-1": 276, "symmetry": "A2", "area_percent_of_strongest": 3, "kinetic_energy_and_motion": "O 50%, F 34%, B 15%"}, {"frequency_cm-1": 284, "symmetry": "B2", "area_percent_of_strongest": "<1", "kinetic_energy_and_motion": "O 58%, F 31%"}, {"frequency_cm-1": 301, "symmetry": "A1", "area_percent_of_strongest": 33, "kinetic_energy_and_motion": "F 80%"}, {"frequency_cm-1": 303, "symmetry": "B1", "area_percent_of_strongest": 4, "kinetic_energy_and_motion": "O 59%, F 34%"}, {"frequency_cm-1": 307, "symmetry": "B2", "area_percent_of_strongest": 1, "kinetic_energy_and_motion": "F 66%, O 26%"}, {"frequency_cm-1": 315, "symmetry": "A2", "area_percent_of_strongest": "<1", "kinetic_energy_and_motion": "O 60%, F 28%"}, {"frequency_cm-1": 319, "symmetry": "A1", "area_percent_of_strongest": 32, "kinetic_energy_and_motion": "O 55%, F 32%"}, {"frequency_cm-1": 327, "symmetry": "B1", "area_percent_of_strongest": 2, "kinetic_energy_and_motion": "O 69%, F 23%"}, {"frequency_cm-1": 330, "symmetry": "B2", "area_percent_of_strongest": 2, "kinetic_energy_and_motion": "O 65%, F 21%"}, {"frequency_cm-1": 382, "symmetry": "A1", "area_percent_of_strongest": 90, "kinetic_energy_and_motion": "O 81%"}, {"frequency_cm-1": 402, "symmetry": "B2", "area_percent_of_strongest": "<1", "kinetic_energy_and_motion": "O 63%, F 19%, B 17%"}, {"frequency_cm-1": 412, "symmetry": "B1", "area_percent_of_strongest": "<1", "kinetic_energy_and_motion": "O 60%, B 22%, F 17%"}, {"frequency_cm-1": 422, "symmetry": "B2", "area_percent_of_strongest": 1, "kinetic_energy_and_motion": "O 74%, B 16%"}, {"frequency_cm-1": 422, "symmetry": "A2", "area_percent_of_strongest": "<1", "kinetic_energy_and_motion": "O 63%, B 22%, F 15%"}, {"frequency_cm-1": 450, "symmetry": "A2", "area_percent_of_strongest": 5, "kinetic_energy_and_motion": "O 55%, F 25%, B 20%"}, {"frequency_cm-1": 463, "symmetry": "A1", "area_percent_of_strongest": 23, "kinetic_energy_and_motion": "O 68%, F 18%"}, {"frequency_cm-1": 495, "symmetry": "A1", "area_percent_of_strongest": 21, "kinetic_energy_and_motion": "O 58%, F 33%"}, {"frequency_cm-1": 496, "symmetry": "B1", "area_percent_of_strongest": 8, "kinetic_energy_and_motion": "O 51%, F 37%"}, {"frequency_cm-1": 499, "symmetry": "B2", "area_percent_of_strongest": 2, "kinetic_energy_and_motion": "O 56%, F 29%"}, {"frequency_cm-1": 524, "symmetry": "A2", "area_percent_of_strongest": 1, "kinetic_energy_and_motion": "F 48%, O 40%"}, {"frequency_cm-1": 539, "symmetry": "B1", "area_percent_of_strongest": 1, "kinetic_energy_and_motion": "O 50%, B 34%, F 15%"}, {"frequency_cm-1": 552, "symmetry": "A1", "area_percent_of_strongest": 68, "kinetic_energy_and_motion": "F 44%, O 34%, B 22%"}, {"frequency_cm-1": 558, "symmetry": "A2", "area_percent_of_strongest": "<1", "kinetic_energy_and_motion": "O 68%, B 20%"}, {"frequency_cm-1": 558, "symmetry": "B2", "area_percent_of_strongest": 3, "kinetic_energy_and_motion": "F 45%, O 43%"}, {"frequency_cm-1": 577, "symmetry": "A1", "area_percent_of_strongest": 10, "kinetic_energy_and_motion": "O 62%, F 25%"}, {"frequency_cm-1": 582, "symmetry": "B2", "area_percent_of_strongest": 3, "kinetic_energy_and_motion": "B 47%, O 43%"}, {"frequency_cm-1": 590, "symmetry": "B1", "area_percent_of_strongest": 6, "kinetic_energy_and_motion": "O 71%, B 23%"}, {"frequency_cm-1": 605, "symmetry": "A1", "area_percent_of_strongest": 56, "kinetic_energy_and_motion": "O 60%, B 28%"}, {"frequency_cm-1": 637, "symmetry": "B2", "area_percent_of_strongest": "<1", "kinetic_energy_and_motion": "O 70%, F 17%"}, {"frequency_cm-1": 659, "symmetry": "B1", "area_percent_of_strongest": 3, "kinetic_energy_and_motion": "B 47%, O 45%"}, {"frequency_cm-1": 675, "symmetry": "A2", "area_percent_of_strongest": "<1", "kinetic_energy_and_motion": "B 59%, O 38%"}, {"frequency_cm-1": 675, "symmetry": "A1", "area_percent_of_strongest": 1, "kinetic_energy_and_motion": "B 73%, O 25%"}, {"frequency_cm-1": 677, "symmetry": "B2", "area_percent_of_strongest": "<1", "kinetic_energy_and_motion": "B 60%, O 36%"}, {"frequency_cm-1": 697, "symmetry": "B1", "area_percent_of_strongest": "<1", "kinetic_energy_and_motion": "B 66%, O 31%"}, {"frequency_cm-1": 700, "symmetry": "B2", "area_percent_of_strongest": 4, "kinetic_energy_and_motion": "O 49%, B 41%"}, {"frequency_cm-1": 710, "symmetry": "A1", "area_percent_of_strongest": 40, "kinetic_energy_and_motion": "B 51%, O 43%"}, {"frequency_cm-1": 713, "symmetry": "A2", "area_percent_of_strongest": 4, "kinetic_energy_and_motion": "O 50%, B 47%"}, {"frequency_cm-1": 741, "symmetry": "A2", "area_percent_of_strongest": 1, "kinetic_energy_and_motion": "O 57%, B 39%; stretches B–O"}, {"frequency_cm-1": 757, "symmetry": "B1", "area_percent_of_strongest": 5, "kinetic_energy_and_motion": "O 72%, B 22%; stretches B–O"}, {"frequency_cm-1": 786, "symmetry": "A2", "area_percent_of_strongest": "<1", "kinetic_energy_and_motion": "O 78%, B 21%"}, {"frequency_cm-1": 796, "symmetry": "A1", "area_percent_of_strongest": 6, "kinetic_energy_and_motion": "O 79%; stretches B–O"}, {"frequency_cm-1": 797, "symmetry": "B1", "area_percent_of_strongest": "<1", "kinetic_energy_and_motion": "O 65%, B 25%"}, {"frequency_cm-1": 801, "symmetry": "B2", "area_percent_of_strongest": 2, "kinetic_energy_and_motion": "O 77%, F 17%"}, {"frequency_cm-1": 824, "symmetry": "B2", "area_percent_of_strongest": "<1", "kinetic_energy_and_motion": "B 53%, O 40%; stretches B–O"}, {"frequency_cm-1": 861, "symmetry": "A1", "area_percent_of_strongest": 12, "kinetic_energy_and_motion": "O 54%, B 33%"}, {"frequency_cm-1": 865, "symmetry": "B1", "area_percent_of_strongest": 6, "kinetic_energy_and_motion": "O 57%, B 41%"}, {"frequency_cm-1": 956, "symmetry": "B2", "area_percent_of_strongest": 8, "kinetic_energy_and_motion": "O 47%, B 42%"}, {"frequency_cm-1": 960, "symmetry": "A1", "area_percent_of_strongest": 39, "kinetic_energy_and_motion": "B 49%, O 43%"}, {"frequency_cm-1": 962, "symmetry": "A2", "area_percent_of_strongest": 3, "kinetic_energy_and_motion": "B 60%, O 24%, F 16%; stretches B–F"}, {"frequency_cm-1": 989, "symmetry": "A1", "area_percent_of_strongest": 13, "kinetic_energy_and_motion": "B 75%, O 20%; stretches B–O"}, {"frequency_cm-1": 997, "symmetry": "A2", "area_percent_of_strongest": "<1", "kinetic_energy_and_motion": "B 68%, O 30%; stretches B–O"}, {"frequency_cm-1": 999, "symmetry": "B1", "area_percent_of_strongest": 9, "kinetic_energy_and_motion": "B 78%; stretches B–F"}, {"frequency_cm-1": 1024, "symmetry": "A1", "area_percent_of_strongest": 8, "kinetic_energy_and_motion": "B 74%, O 15%; stretches B–F and B–O"}, {"frequency_cm-1": 1024, "symmetry": "B2", "area_percent_of_strongest": 3, "kinetic_energy_and_motion": "B 76%; stretches B–F"}, {"frequency_cm-1": 1042, "symmetry": "A2", "area_percent_of_strongest": "<1", "kinetic_energy_and_motion": "O 54%, B 46%; stretches B–O"}, {"frequency_cm-1": 1047, "symmetry": "B2", "area_percent_of_strongest": "<1", "kinetic_energy_and_motion": "B 76%, O 22%; stretches B–O"}, {"frequency_cm-1": 1048, "symmetry": "B1", "area_percent_of_strongest": "<1", "kinetic_energy_and_motion": "B 63%, O 36%; stretches B–O"}, {"frequency_cm-1": 1059, "symmetry": "B2", "area_percent_of_strongest": "<1", "kinetic_energy_and_motion": "B 68%, O 28%; stretches B–O"}, {"frequency_cm-1": 1064, "symmetry": "A1", "area_percent_of_strongest": 3, "kinetic_energy_and_motion": "B 74%, O 21%; stretches B–O and B–F"}, {"frequency_cm-1": 1178, "symmetry": "A1", "area_percent_of_strongest": 17, "kinetic_energy_and_motion": "O 65%, B 34%; stretches B–O"}, {"frequency_cm-1": 1191, "symmetry": "A2", "area_percent_of_strongest": "<1", "kinetic_energy_and_motion": "B 50%, O 50%; stretches B–O"}, {"frequency_cm-1": 1211, "symmetry": "B1", "area_percent_of_strongest": 7, "kinetic_energy_and_motion": "O 52%, B 48%; stretches B–O"}, {"frequency_cm-1": 1217, "symmetry": "B2", "area_percent_of_strongest": 1, "kinetic_energy_and_motion": "O 51%, B 49%; stretches B–O"}, {"frequency_cm-1": 1315, "symmetry": "A2", "area_percent_of_strongest": "<1", "kinetic_energy_and_motion": "B 76%, O 24%; stretches B–O"}, {"frequency_cm-1": 1321, "symmetry": "A1", "area_percent_of_strongest": 6, "kinetic_energy_and_motion": "B 77%, O 23%; stretches B–O"}, {"frequency_cm-1": 1378, "symmetry": "B1", "area_percent_of_strongest": "<1", "kinetic_energy_and_motion": "B 78%, O 22%; stretches B–O"}, {"frequency_cm-1": 1392, "symmetry": "A2", "area_percent_of_strongest": "<1", "kinetic_energy_and_motion": "B 76%, O 24%; stretches B–O"}, {"frequency_cm-1": 1393, "symmetry": "B1", "area_percent_of_strongest": 2, "kinetic_energy_and_motion": "B 69%, O 31%; stretches B–O"}, {"frequency_cm-1": 1432, "symmetry": "B2", "area_percent_of_strongest": "<1", "kinetic_energy_and_motion": "B 67%, O 32%; stretches B–O"}, {"frequency_cm-1": 1442, "symmetry": "A1", "area_percent_of_strongest": 1, "kinetic_energy_and_motion": "B 67%, O 33%; stretches B–O"}, {"frequency_cm-1": 1454, "symmetry": "B2", "area_percent_of_strongest": "<1", "kinetic_energy_and_motion": "B 68%, O 31%; stretches B–O"}], "optical_modes_by_where_symmetry_allows_them": {"Raman": "22A2", "Raman and infrared": "25A1 + 21B1 + 25B2"}, "mean_electronic_permittivity": 2.32}, "structure": {"cell": {"a": 10.194, "b": 9.026, "c": 8.27}, "sites": [["Ba", "4a", 0, 0.2527, 0], ["B", "4a", 0, 0.327, 0.3905], ["B", "8b", 0.1356, 0.1524, 0.5814], ["B", "8b", 0.2294, 0.2633, 0.3262], ["O", "4a", 0, 0.1995, 0.5112], ["O", "8b", 0.1129, 0.3245, 0.2845], ["O", "8b", 0.1579, 0.2224, 0.7368], ["O", "8b", 0.2388, 0.1867, 0.4683], ["F", "4a", 0, 0.4579, 0.4841], ["F", "8b", 0.1301, -0.0032, 0.6017]], "relaxed_in": "r²SCAN", "starting_structure": "a guess, made by putting other elements into another crystal's structure, and relaxing or resizing it with learned potentials"}, "ground_state": {"method": "r²SCAN", "program": "dft", "energy_above_hull_meV_per_atom": 2, "magnetic_order": "none"}, "notes_on_the_results": {"notes": ["Its lines under 50 cm⁻¹ aren't counted among the strongest, in the shares or in the efficiencies. They lie close to the laser's own line, and their areas go nearly as the inverse square of an unsure frequency. As calculated, and in percent of the strongest line above 50 cm⁻¹, the area is 49 at 35 cm⁻¹.", "The line at 382 cm⁻¹ is 90% as strong as the strongest, so a small error could make them change places.", "A spectrum might not resolve the strongest and the line at 141.6 cm⁻¹. As one line, they would have an efficiency of 7.34 × 10⁻⁹ per cm and steradian, but only vibrations that symmetry makes equal count as one line here.", "In the vibration at 143 cm⁻¹, with the largest move of an atom taken as 0.1 Å, the first-order changes of length include −0.03 to +0.05 Å for Ba–F (2.62 to 2.75 Å long, and changing most at 2.62) and +0.02 to +0.05 Å for Ba–O (2.70 to 2.73 Å long, and changing most at 2.70).", "For the three strongest lines above 50 cm⁻¹, the sites with at least 15% of the kinetic energy are: F1 (29%), Ba (22%), O4 (16%) and O2 (16%) in the A1 line at 143 cm⁻¹; O2 (26%), O4 (23%) and O1 (16%) in the A1 line at 382 cm⁻¹; F1 (30%) and O3 (15%) in the A1 line at 552 cm⁻¹. An element's sites are numbered in the structure's order.", "Polar modes are given at their transverse frequencies, with only the Raman area that is scattered within about 15 cm⁻¹ of those. Their longitudinal and oblique waves scatter at other frequencies, up to 1477 cm⁻¹, and are left out of the lines, the total and the shares."]}, "run_times": {"this_property": ["r²SCAN DFPT Γ-point phonons, permittivity and Born charges with their ground state (32 atoms, 32 k-points, further k-points of its own for the field's response): 84 s on 16 vCPUs (AMD EPYC).", "r²SCAN DFPT Raman tensors and χ⁽²⁾ with their ground state (32 atoms, 18 k-points, 3×3×3 k-mesh for the density and further k-points of its own for the field's response): 47 s on 16 vCPUs (AMD EPYC).", "Together these used 35 vCPU-minutes."]}}